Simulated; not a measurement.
{"material": "R-3m MgB₉N(0001) on P-3m1 MgO₂H₂(0001)", "family": "junctions of semiconductors and insulators", "design": {"substrate": "MgO2H2", "film": "MgB9N", "fit": 1}, "method": "One abrupt interface between two stoichiometric slabs in vacuum, at 0 K, with the film strained to the substrate. Each crystal was relaxed beforehand in r²SCAN+rVV10 in VASP. The learned potential PET-MAD ranked its faces and endings, and with D3 chose the arrangement, and but for a ferromagnet set the film's thinning and inner displacements and each slab's far face, which DFT holds as they are. r²SCAN+rVV10 in our DFT code (PAW, 480 eV, dipole correction) relaxed up to 6 Å on each side of the interface, and the same atoms of each slab alone, for up to three pairs of endings. The values are those of the pair with the highest work of separation less what its two cuts cost in the potential. Band edges are those of the unstrained bulk crystals in HSE06, plus any spin–orbit shift from r²SCAN in VASP, lined up by the atoms' potentials in each slab's middle, and followed to the interface along any field there.", "check_against_measurements": {"summary": "The valence offsets were compared with published measurements on 103 pairs, whatever face was measured, and the conduction offsets on 40, many of them derived from measured gaps. They were 0.91 and 0.93 eV off (root mean square). Half of the valence offsets were within 0.38 eV, but 19 missed by over 1 eV, and the worst by 3.9 eV. Sorted afterwards, those with a face that is said to be made neutral by a partly filled plane, or with a warning of a field, did no better than predicting no change, and those with a gap of over 6 eV were about 1.2 eV off. The work and the dipole are unchecked. About a fifth of the library was added after this comparison: most of its magnets, ordered alloys and semimetals, every crystal of over 24 atoms, and those with Pr, Nd or a noble gas.", "properties": {"valence offset": {"bar": "missed, with a mean error in a change of 0.92 eV, against a bar of 0.35 and 1.76 for predicting no change", "least_change_taken_as_resolved": "0.95 eV"}, "conduction offset": {"bar": "missed, with a mean error in a change of 0.70 eV, against a bar of 0.35 and 1.42 for predicting no change", "least_change_taken_as_resolved": "0.95 eV"}}}, "known_limit": "Our DFT code often warns that a k-mesh, which is shifted off Γ, lacks the crystal's symmetry. For 107 bulk crystals with that warning, the HSE06 gaps were within 0.1 eV of VASP's. Its effect on the slabs is untested.", "warnings": ["Nothing tests whether the two crystals would react, or whether this interface could be grown. Other faces, endings or oxygen contents can give very different values."], "caution": "Some of these results are doubtful; see the notes after them.", "substrate": {"formula": "MgO2H2", "space_group": "P-3m1", "lattice_lengths_A": [3.12, 3.12, 4.574], "face": "(0001)", "cells_in_the_ending": 1, "outer_planes_before_relaxing": "H, O at 1.0 Å, Mg at 2.0 Å", "hse06_gap_eV": 6.54, "spin_orbit_coupling_included": false, "bare_ionisation_energy_eV": 5.52, "bare_electron_affinity_eV": -1.03}, "film": {"formula": "MgB9N", "space_group": "R-3m", "lattice_lengths_A": [5.476, 5.476, 19.963], "face": "(0001)", "cells_in_the_ending": 1, "outer_planes_before_relaxing": "MgB₃, B₃ at 1.4 Å, N at 2.1 Å, B₃ at 2.4 Å", "hse06_gap_eV": 2.35, "spin_orbit_coupling_included": false, "bare_ionisation_energy_eV": 5.37, "bare_electron_affinity_eV": 3.02}, "fit": "1 cell of MgB₉N(0001) on 3 of MgO₂H₂(0001), with [11-20] along [1-100], in 25.3 Å² and 126 atoms; the film is strained by −1.3% and −1.3% in the plane and +0.8% along its normal", "values": {"valence_offset_eV": 2.97, "conduction_offset_eV": -1.22, "work_of_separation_J_per_m2": 0.53, "shortest_distance_across_A": 2.09, "interface_dipole_eV": 2.82, "alignment": "straddling (type I), with the lower conduction edge in MgB₉N and the higher valence edge in MgB₉N"}, "standard_errors": {}, "definitions": {"valence_offset_eV": "The film's valence edge less the substrate's.", "conduction_offset_eV": "The film's conduction edge less the substrate's.", "work_of_separation_J_per_m2": "The energy to part the interface into two relaxed slabs, with the film still strained.", "shortest_distance_across_A": "The shortest distance between an atom of the substrate and one of the film.", "interface_dipole_eV": "How far joining raises the film's levels against the substrate's, from where a common vacuum level puts them."}, "search": ["the learned potential PET-MAD, with D3's dispersion, relaxed 32 placings, and has a work of separation of 0.64 J/m² for this one", "MgO₂H₂ ends, before relaxing and in one cell of its face, in H, O at 1.0 Å, Mg at 2.0 Å", "MgB₉N ends, before relaxing and in one cell of its face, in MgB₃, B₃ at 1.4 Å, N at 2.1 Å, B₃ at 2.4 Å"], "other_endings": [], "bonding": "shortest distance across 2.09 Å (B–H, the film's atom first); contacts within 1.17 times their covalent radii and 0.7 Å of both atoms' shortest: Mg–O 4.0 per nm² at 2.20 Å", "structure": {"cell_A": [[0.0, 5.404, 0.0], [-4.68, -2.702, 0.0], [0.0, 0.0, 51.2]], "symbols": "H O Mg O H H O Mg O H H O Mg O H H O Mg O H H O Mg O H H O Mg O H H O Mg O H H O Mg O H H O Mg O H H O Mg O H H O Mg O H H O Mg O H Mg B B B B B B N B B B B B B N B B B B B B Mg Mg B B B B B B N B B B B B B N B B B B B B Mg Mg B B B B B B N B B B B B B N B B B B B B Mg", "substrate_atoms": 60, "positions_from_the_learned_potential_A": [[-1.55, 0.89, 6.52], [-1.55, 0.9, 7.48], [-3.12, -0.0, 8.5], [-3.11, 1.8, 9.55], [-3.12, 1.8, 10.51], [-1.56, 0.9, 11.13], [-1.56, 0.9, 12.09], [-3.12, 0.0, 13.13], [-3.12, 1.8, 14.17], [-3.12, 1.8, 15.13], [-1.56, 0.9, 15.7], [-1.56, 0.9, 16.67], [-3.12, 0.0, 17.7], [-3.12, 1.8, 18.74], [-3.04, 1.88, 19.69], [-1.48, 0.72, 20.36], [-1.51, 0.89, 21.31], [-3.11, -0.01, 22.43], [-3.03, 1.81, 23.22], [-2.98, 1.86, 24.18], [-3.11, 3.59, 6.52], [-3.11, 3.6, 7.48], [-4.68, 2.7, 8.5], [-4.67, -0.91, 9.55], [-4.68, -0.9, 10.51], [-3.12, -1.8, 11.13], [-3.12, -1.8, 12.09], [0.0, 0.0, 13.13], [0.0, 1.8, 14.17], [0.0, 1.8, 15.13], [-3.12, -1.8, 15.7], [-3.12, -1.8, 16.67], [0.0, 0.0, 17.7], [0.0, 1.8, 18.74], [-0.15, 1.84, 19.69], [-3.32, -1.61, 20.34], [-3.18, -1.73, 21.28], [-4.65, 2.68, 22.39], [-4.52, -1.03, 23.75], [-0.74, 1.79, 24.1], [-4.67, 0.89, 6.52], [-4.67, 0.9, 7.48], [-1.56, 2.7, 8.5], [-1.55, 4.5, 9.55], [-1.56, 4.5, 10.51], [-4.68, 0.9, 11.13], [-4.68, 0.9, 12.09], [-1.56, 2.7, 13.13], [-1.56, 4.5, 14.17], [-1.56, 4.5, 15.13], [-4.68, 0.9, 15.7], [-4.68, 0.9, 16.67], [-1.56, 2.7, 17.7], [-1.56, 4.5, 18.74], [-1.54, 4.38, 19.69], [-4.51, 0.87, 20.36], [-4.67, 0.87, 21.3], [-1.62, 2.76, 22.15], [-1.52, 4.44, 23.34], [-1.44, 4.36, 24.3], [-1.06, 4.35, 44.68], [-1.67, 1.62, 44.58], [-3.06, 2.42, 44.56], [-3.06, 0.82, 44.58], [-0.48, 1.63, 43.41], [-3.66, -1.94, 43.41], [-3.66, -0.21, 43.41], [-1.04, 4.33, 42.61], [-2.51, -1.08, 42.32], [-0.3, 3.06, 42.33], [-0.31, 0.19, 42.32], [-1.14, 1.63, 41.71], [-3.33, 2.89, 41.71], [-3.33, 0.36, 41.71], [-2.6, 1.62, 41.36], [-3.15, -1.08, 40.66], [-4.66, -0.2, 40.66], [-4.67, -1.95, 40.66], [-2.04, -1.08, 39.39], [-0.53, 3.46, 39.39], [-0.55, -0.21, 39.39], [-2.6, 1.62, 39.27], [-4.16, -1.08, 38.06], [-0.04, 4.34, 37.94], [-1.55, -0.21, 37.94], [-1.53, 3.46, 37.94], [-3.62, 1.63, 36.66], [-2.1, 0.74, 36.66], [-2.09, 2.5, 36.66], [-4.16, -1.08, 35.98], [-0.94, 1.62, 35.63], [-3.42, 3.06, 35.63], [-3.44, 0.19, 35.63], [-4.26, 1.63, 34.99], [-1.78, 0.19, 34.99], [-1.77, 3.06, 34.99], [-1.04, 4.33, 34.64], [-1.59, 1.62, 33.95], [-3.1, 2.51, 33.95], [-3.11, 0.75, 33.95], [-0.48, 1.62, 32.68], [-3.65, -1.94, 32.68], [-3.67, -0.21, 32.68], [-1.04, 4.33, 32.56], [-2.6, 1.62, 31.35], [-3.16, -1.07, 31.23], [-4.67, -0.21, 31.23], [-4.65, -1.95, 31.23], [-2.06, -1.07, 29.95], [-0.54, 3.45, 29.95], [-0.53, -0.2, 29.95], [-2.6, 1.62, 29.26], [-4.06, 1.62, 28.91], [-1.87, 0.36, 28.91], [-1.87, 2.89, 28.91], [-2.7, -1.08, 28.29], [-0.21, 2.89, 28.28], [-0.21, 0.36, 28.28], [-4.16, -1.08, 27.94], [-0.06, 4.32, 27.24], [-1.54, -0.22, 27.23], [-1.54, 3.47, 27.23], [-3.53, 1.62, 26.13], [-2.14, 0.84, 26.12], [-2.14, 2.41, 26.13], [-3.93, -1.09, 25.79]], "relaxed_positions_A": [[-1.55, 0.89, 6.52], [-1.55, 0.9, 7.48], [-3.12, -0.0, 8.5], [-3.11, 1.8, 9.55], [-3.12, 1.8, 10.51], [-1.56, 0.9, 11.13], [-1.56, 0.9, 12.09], [-3.12, 0.0, 13.13], [-3.12, 1.8, 14.17], [-3.12, 1.8, 15.13], [-1.56, 0.9, 15.7], [-1.56, 0.9, 16.67], [-3.12, 0.0, 17.7], [-3.12, 1.8, 18.74], [-3.05, 1.91, 19.69], [-1.55, 0.72, 20.35], [-1.53, 0.89, 21.29], [-3.12, -0.0, 22.44], [-3.05, 1.83, 23.23], [-3.02, 1.97, 24.19], [-3.11, 3.59, 6.52], [-3.11, 3.6, 7.48], [-4.68, 2.7, 8.5], [-4.67, -0.91, 9.55], [-4.68, -0.9, 10.51], [-3.12, -1.8, 11.13], [-3.12, -1.8, 12.09], [0.0, 0.0, 13.13], [0.0, 1.8, 14.17], [0.0, 1.8, 15.13], [-3.12, -1.8, 15.7], [-3.12, -1.8, 16.67], [0.0, 0.0, 17.7], [0.0, 1.8, 18.74], [-0.17, 1.81, 19.69], [-3.3, -1.57, 20.32], [-3.17, -1.73, 21.26], [-4.67, 2.69, 22.37], [-4.56, -1.01, 23.69], [-0.76, 1.81, 24.1], [-4.67, 0.89, 6.52], [-4.67, 0.9, 7.48], [-1.56, 2.7, 8.5], [-1.55, 4.5, 9.55], [-1.56, 4.5, 10.51], [-4.68, 0.9, 11.13], [-4.68, 0.9, 12.09], [-1.56, 2.7, 13.13], [-1.56, 4.5, 14.17], [-1.56, 4.5, 15.13], [-4.68, 0.9, 15.7], [-4.68, 0.9, 16.67], [-1.56, 2.7, 17.7], [-1.56, 4.5, 18.74], [-1.51, 4.37, 19.69], [-4.48, 0.85, 20.34], [-4.67, 0.87, 21.29], [-1.61, 2.75, 22.16], [-1.53, 4.45, 23.34], [-1.46, 4.34, 24.29], [-1.03, 4.32, 44.72], [-1.65, 1.59, 44.62], [-3.03, 2.39, 44.6], [-3.04, 0.79, 44.62], [-0.46, 1.59, 43.45], [-3.64, -1.97, 43.45], [-3.63, -0.24, 43.45], [-1.01, 4.3, 42.65], [-2.48, -1.11, 42.36], [-0.28, 3.02, 42.37], [-0.28, 0.16, 42.36], [-1.11, 1.6, 41.75], [-3.31, 2.86, 41.75], [-3.3, 0.33, 41.75], [-2.57, 1.59, 41.4], [-3.12, -1.11, 40.7], [-4.64, -0.23, 40.7], [-4.64, -1.98, 40.7], [-2.02, -1.11, 39.43], [-0.51, 3.43, 39.43], [-0.52, -0.24, 39.43], [-2.58, 1.59, 39.31], [-4.14, -1.11, 38.1], [-0.01, 4.31, 37.98], [-1.52, -0.25, 37.98], [-1.51, 3.42, 37.98], [-3.59, 1.6, 36.7], [-2.07, 0.71, 36.7], [-2.06, 2.47, 36.7], [-4.14, -1.11, 36.02], [-0.92, 1.59, 35.67], [-3.4, 3.03, 35.67], [-3.41, 0.16, 35.67], [-4.23, 1.6, 35.03], [-1.75, 0.16, 35.03], [-1.74, 3.03, 35.03], [-1.01, 4.3, 34.68], [-1.56, 1.59, 33.99], [-3.08, 2.48, 33.99], [-3.09, 0.72, 33.99], [-0.46, 1.59, 32.72], [-3.63, -1.97, 32.72], [-3.64, -0.24, 32.72], [-1.02, 4.29, 32.6], [-2.58, 1.59, 31.39], [-3.13, -1.1, 31.27], [-4.64, -0.25, 31.27], [-4.63, -1.98, 31.27], [-2.03, -1.11, 30.0], [-0.51, 3.41, 30.0], [-0.5, -0.23, 29.99], [-2.58, 1.59, 29.3], [-4.03, 1.58, 28.96], [-1.85, 0.32, 28.96], [-1.84, 2.86, 28.96], [-2.68, -1.11, 28.32], [-0.18, 2.85, 28.32], [-0.18, 0.33, 28.32], [-4.14, -1.12, 27.98], [-0.01, 4.27, 27.28], [-1.53, -0.25, 27.27], [-1.52, 3.42, 27.28], [-3.45, 1.74, 26.23], [-1.99, 0.91, 26.2], [-2.07, 2.47, 26.0], [-4.09, -1.16, 25.83]], "largest_force_eV_per_A": 0.034}, "notes_on_the_results": {"warnings": ["The slab of MgB₉N carries a field, by which its levels are put 0.20 eV lower at the interface than in its middle. The values are less sure for that.", "Alone, the slab of MgB₉N has states deep in its gap, as a face that isn't fully reconstructed does. Its bare levels, the dipole and the work may therefore be far from a real surface's.", "The joined cell has next to no gap in r²SCAN, so the offsets depend on how the states there are filled."]}, "run_times": ["structure search with the learned potential PET-MAD and D3 (126 atoms): 363 s on 16 vCPUs (AMD EPYC).", "r²SCAN+rVV10 potentials and edges of a bulk crystal in our DFT code, 2 runs (5 to 22 atoms): 3 to 4 s each on 16 vCPUs (AMD EPYC).", "HSE06 band edges of a bulk crystal in our DFT code, 2 runs (5 to 22 atoms): 7 to 10 s each on 16 vCPUs (AMD EPYC, Intel Xeon).", "r²SCAN+rVV10 relaxation of a slab in our DFT code, 3 runs (60 to 126 atoms): 30 to 334 s each on 16 vCPUs (AMD EPYC).", "r²SCAN+rVV10 single point of a slab in our DFT code, 3 runs (60 to 126 atoms): 36 to 94 s each on 16 vCPUs (AMD EPYC, Intel Xeon)."]}